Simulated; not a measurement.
{"series": "On bare CuO(111), one Cu atom takes 2 Cl and then one PMe₃ after another", "what_changes": "their number", "about": "These values are gathered from the members' own records, and the series may have further members that aren't given here. A pair of members is compared in the methods that have both. The methods disagree on it if two put it in opposite orders, each by more than any stated margin, and it's otherwise too close to tell if one is within that margin. Signs are counted likewise. A percentage is null where the mean size is within the margin. Agreement between methods doesn't show that they're right.", "quantities": [{"quantity": "the energy to take up the last ligand, in eV", "methods_and_checks": ["A model of a step in thermal atomic layer etching. Materials and reagents are varied systematically, so this pair needn't be a known or workable etch. Each value is the energy of its equation's right side less the left, so a large positive one is a very unfavourable step. What isn't in square brackets is a gas. Each gas is the one written molecule, though some would condense or form dimers, as those of Al and Ga do strongly. Plane-wave PAW DFT, with no zero-point terms. Learned potentials proposed the structures, r²SCAN+rVV10 converged them, and any other method is a single point on those. RPBE has no dispersion term, so can put a state that dispersion binds, as it does a large adsorbed molecule, far too high. This sort of step hasn't been checked against measurements on surfaces. With two or more ligands on the atom, one search alone can miss a far lower form. "], "members": [{"member": "1", "note": "[Cu with 2 Cl, 2 H] + PMe₃ → [Cu with 2 Cl and 1 PMe₃, 2 H]. With 2 Cl and 1 PMe₃, the Cu atom has moved 6.0 Å from its site, and is already partly removed. On the surface the Cu ion changes its valence. PMe₃ is trimethylphosphine. By a learned potential, the surface with 2 Cl and 1 PMe₃ on its Cu atom and 2 H on its O atoms is metastable by about 1.3 eV. RPBE and rev-vdW-DF2 are less sure here. Its own record lists a doubt.", "r²SCAN+rVV10": -1.04, "HSE06-D3(BJ)": -0.8, "RPBE": -0.63}, {"member": "2", "note": "[Cu with 2 Cl and 1 PMe₃, 2 H] + PMe₃ → [Cu with 2 Cl and 2 PMe₃, 2 H]. With 2 Cl and 1 PMe₃, the Cu atom has moved 6.0 Å from its site, and is already partly removed. On the surface the Cu ion changes its valence. In r²SCAN+rVV10 another spin of the surface lies within 0.3 eV, which the other methods didn't calculate and may prefer. On the surface CuP₂C₆H₁₈Cl₂ is held as an anion, with a Bader charge of -0.4. With 2 Cl and 2 PMe₃, the Cu atom has moved 6.2 Å from its site, and is already partly removed. PMe₃ is trimethylphosphine. By a learned potential, the surface with 2 Cl and 2 PMe₃ on its Cu atom and 2 H on its O atoms is metastable by about 1.5 eV. RPBE and rev-vdW-DF2 are less sure here. Its own record lists a doubt.", "r²SCAN+rVV10": -1.09, "rev-vdW-DF2": -1.03, "RPBE": -0.38}]}, {"quantity": "the energy for the atom to leave with its ligands, in eV", "methods_and_checks": ["A model of a step in thermal atomic layer etching. Materials and reagents are varied systematically, so this pair needn't be a known or workable etch. Each value is the energy of its equation's right side less the left, so a large positive one is a very unfavourable step. What isn't in square brackets is a gas. Each gas is the one written molecule, though some would condense or form dimers, as those of Al and Ga do strongly. Plane-wave PAW DFT, with no zero-point terms. Learned potentials proposed the structures, r²SCAN+rVV10 converged them, and any other method is a single point on those. RPBE has no dispersion term, so can put a state that dispersion binds, as it does a large adsorbed molecule, far too high. This sort of step hasn't been checked against measurements on surfaces. With two or more ligands on the atom, one search alone can miss a far lower form. "], "members": [{"member": "1", "note": "[Cu with 2 Cl and 1 PMe₃, 2 H] → [vacancy, 2 H] + CuCl₂(PMe₃). With 2 Cl and 1 PMe₃, the Cu atom has moved 6.0 Å from its site, and is already partly removed. On the surface the Cu ion changes its valence. By a learned potential, the surface with 2 Cl and 1 PMe₃ on its Cu atom and 2 H on its O atoms is metastable by about 1.3 eV. RPBE and rev-vdW-DF2 are less sure here. Its own record lists a doubt.", "r²SCAN+rVV10": 2.76, "HSE06-D3(BJ)": 2.22, "rev-vdW-DF2": 2.51}, {"member": "2", "note": "[Cu with 2 Cl and 2 PMe₃, 2 H] → [vacancy, 2 H] + CuCl₂(PMe₃)₂. In r²SCAN+rVV10 another spin of the surface lies within 0.3 eV, which the other methods didn't calculate and may prefer. On the surface CuP₂C₆H₁₈Cl₂ is held as an anion, with a Bader charge of -0.4. With 2 Cl and 2 PMe₃, the Cu atom has moved 6.2 Å from its site, and is already partly removed. On the surface the Cu ion changes its valence. By a learned potential, the surface with 2 Cl and 2 PMe₃ on its Cu atom and 2 H on its O atoms is metastable by about 1.5 eV. RPBE and rev-vdW-DF2 are less sure here. Its own record lists a doubt.", "r²SCAN+rVV10": 2.73, "HSE06-D3(BJ)": 2.2, "rev-vdW-DF2": 2.55}]}, {"quantity": "the energy of the whole removal from this site, in eV", "methods_and_checks": ["A model of a step in thermal atomic layer etching. Materials and reagents are varied systematically, so this pair needn't be a known or workable etch. Each value is the energy of its equation's right side less the left, so a large positive one is a very unfavourable step. What isn't in square brackets is a gas. Each gas is the one written molecule, though some would condense or form dimers, as those of Al and Ga do strongly. Plane-wave PAW DFT, with no zero-point terms. Learned potentials proposed the structures, r²SCAN+rVV10 converged them, and any other method is a single point on those. RPBE has no dispersion term, so can put a state that dispersion binds, as it does a large adsorbed molecule, far too high. This sort of step hasn't been checked against measurements on surfaces. With two or more ligands on the atom, one search alone can miss a far lower form. "], "members": [{"member": "1", "note": "[surface] + 2 HCl + PMe₃ → [vacancy, 2 H] + CuCl₂(PMe₃). RPBE and rev-vdW-DF2 are less sure here. Its own record lists a doubt.", "r²SCAN+rVV10": -2.3, "HSE06-D3(BJ)": -2.44, "rev-vdW-DF2": -1.84, "RPBE": -1.9}, {"member": "2", "note": "[surface] + 2 HCl + 2 PMe₃ → [vacancy, 2 H] + CuCl₂(PMe₃)₂. RPBE and rev-vdW-DF2 are less sure here. Its own record lists a doubt.", "r²SCAN+rVV10": -3.42, "HSE06-D3(BJ)": -3.53, "rev-vdW-DF2": -2.83, "RPBE": -2.44}], "agreement": {"margin": 0.03, "all methods but RPBE": {"on_each_member's_sign": {"agree": 2, "disagree": 0}, "on_each_pair's_order": {"agree": 1, "disagree": 0}}, "all methods": {"on_each_member's_sign": {"agree": 2, "disagree": 0}, "on_each_pair's_order": {"agree": 1, "disagree": 0}}, "HSE06-D3(BJ) against r²SCAN+rVV10": {"on_each_member's_sign": {"agree": 2, "disagree": 0}, "on_each_pair's_order": {"agree": 1, "disagree": 0}, "mean_difference": -0.125, "mean_absolute_difference_as_percent_of_the_mean_size": 4.4, "mean_absolute_difference_in_changes_between_members_as_percent_of_their_mean_size": 2.7}, "rev-vdW-DF2 against r²SCAN+rVV10": {"on_each_member's_sign": {"agree": 2, "disagree": 0}, "on_each_pair's_order": {"agree": 1, "disagree": 0}, "mean_difference": 0.525, "mean_absolute_difference_as_percent_of_the_mean_size": 18.4, "mean_absolute_difference_in_changes_between_members_as_percent_of_their_mean_size": 11.6}, "RPBE against r²SCAN+rVV10": {"on_each_member's_sign": {"agree": 2, "disagree": 0}, "on_each_pair's_order": {"agree": 1, "disagree": 0}, "mean_difference": 0.69, "mean_absolute_difference_as_percent_of_the_mean_size": 24.1, "mean_absolute_difference_in_changes_between_members_as_percent_of_their_mean_size": 51.8}}}, {"quantity": "the energy of the whole removal from the bulk crystal, in eV", "methods_and_checks": ["A model of a step in thermal atomic layer etching. Materials and reagents are varied systematically, so this pair needn't be a known or workable etch. Each value is the energy of its equation's right side less the left, so a large positive one is a very unfavourable step. What isn't in square brackets is a gas. Each gas is the one written molecule, though some would condense or form dimers, as those of Al and Ga do strongly. Plane-wave PAW DFT, with no zero-point terms. Learned potentials proposed the structures, r²SCAN+rVV10 converged them, and any other method is a single point on those. RPBE has no dispersion term, so can put a state that dispersion binds, as it does a large adsorbed molecule, far too high. This sort of step hasn't been checked against measurements on surfaces. With two or more ligands on the atom, one search alone can miss a far lower form. "], "members": [{"member": "1", "note": "[Cu's share of the crystal] + 2 HCl + PMe₃ → CuCl₂(PMe₃) + H₂O. Its own record lists a doubt.", "r²SCAN+rVV10": -1.31, "HSE06-D3(BJ)": -1.36, "rev-vdW-DF2": -1.39, "RPBE": -1.84}, {"member": "2", "note": "[Cu's share of the crystal] + 2 HCl + 2 PMe₃ → CuCl₂(PMe₃)₂ + H₂O. Its own record lists a doubt.", "r²SCAN+rVV10": -2.43, "HSE06-D3(BJ)": -2.44, "rev-vdW-DF2": -2.38, "RPBE": -2.38}], "agreement": {"margin": 0.03, "all methods but RPBE": {"on_each_member's_sign": {"agree": 2, "disagree": 0}, "on_each_pair's_order": {"agree": 1, "disagree": 0}}, "all methods": {"on_each_member's_sign": {"agree": 2, "disagree": 0}, "on_each_pair's_order": {"agree": 1, "disagree": 0}}, "HSE06-D3(BJ) against r²SCAN+rVV10": {"on_each_member's_sign": {"agree": 2, "disagree": 0}, "on_each_pair's_order": {"agree": 1, "disagree": 0}, "mean_difference": -0.03, "mean_absolute_difference_as_percent_of_the_mean_size": 1.6, "mean_absolute_difference_in_changes_between_members_as_percent_of_their_mean_size": 3.6}, "rev-vdW-DF2 against r²SCAN+rVV10": {"on_each_member's_sign": {"agree": 2, "disagree": 0}, "on_each_pair's_order": {"agree": 1, "disagree": 0}, "mean_difference": -0.015, "mean_absolute_difference_as_percent_of_the_mean_size": 3.5, "mean_absolute_difference_in_changes_between_members_as_percent_of_their_mean_size": 11.6}, "RPBE against r²SCAN+rVV10": {"on_each_member's_sign": {"agree": 2, "disagree": 0}, "on_each_pair's_order": {"agree": 1, "disagree": 0}, "mean_difference": -0.24, "mean_absolute_difference_as_percent_of_the_mean_size": 15.5, "mean_absolute_difference_in_changes_between_members_as_percent_of_their_mean_size": 51.8}}}]}